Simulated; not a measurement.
{"property": "nucleation of a metal on a surface: a small cluster, flat against heaped", "metal": "Bi", "atoms": 2, "substrate": "bare Si(100), with buckled dimers (p(2×2))", "series": ["Bi clusters on bare Si(100), with buckled dimers (p(2×2)), by the number of atoms", "Clusters of 2 atoms on bare Si(100), with buckled dimers (p(2×2)), by the metal", "Clusters of 2 Bi atoms, by the substrate"], "slab": "The slab was cut from the bulk crystal, with 7 atomic layers and an H-capped back. The lowest 2 layers and their H are held. Its cell has 72 atoms. The p(2×2) buckling stands in for the real face's closely related c(4×2).", "method": "Plane-wave PAW DFT, with a dipole correction, a 2×2 k-mesh shifted off Γ and 0.03 eV of Gaussian smearing, from which the energies are extrapolated to none. r²SCAN+rVV10 (cutoff 510 eV) chose the structures. PBEsol (510 eV) and rev-vdW-DF2 (510 eV) relaxed those again wherever they give a value, with no wider search. All are on r²SCAN+rVV10's lattice. HSE06+D3(BJ) (510 eV) gives single points on r²SCAN+rVV10's structures. In the DFT code each final energy had a search for lower electronic states with collinear spins, which doesn't try every magnetic order. There is no spin–orbit, zero-point or thermal term, and no vibrations were calculated. The free atom is in each method's lowest state, which needn't be the real atom's.", "search": "The learned potentials PET-MAD-S v1.6.0 and PET-OMat-S v1.0.0 (with D3) and a third one relaxed 350 random, grown and altered starts, and any that split or came within 4.3 Å of its periodic image was dropped. r²SCAN+rVV10 at 450 eV on a 1×1 k-mesh shifted off Γ began to relax 6 of their low structures, and went on with 2, of which 1 had the full settings. A potential also chose some of the relaxations' steps, but every structure here ends on DFT's own forces (at most 0.06 eV/Å, or 0.08 in the other relaxed methods). In PBEsol the lone adatom is a lower one, at another site or spin than the one that is printed, from a separate search for its diffusion in the same cell. The clusters had no such search, so that is left out of the agreement on the binding's sign.", "definitions": "A cluster is heaped if an atom sits on top of others, or stands over 1.2 Å above one and clearly further from the slab, so an upright one counts. Any other is called flat, and can be tilted, puckered or even three-dimensional. Either may be a saddle. One under which a bond of the slab has parted counts apart, as reacted. Reactions, alloying and defects weren't searched for. But for their difference, the energies are of the lower of flat and heaped, and a positive binding is a gain.", "known_errors": "This method missed our own marks against measurements. In r²SCAN+rVV10, dimers' binding on metals had a median error of 47% (0.09 eV; always guessing the measured median gives 34%), too strong in 6 of 14, with the right sign in 10 of 11 changes over 0.1 eV. Lone atoms' binding, nearly all on metals, had a median error of 26% (0.53 eV; always guessing the measured median gives 15%), too strong in 21 of 26, with the right sign in 48 of 62 changes over 0.1 eV. Whether the flat cluster of six is the lower gave the observed wetting in 50 of 59 pairs, and wrongly said 'wets' in 9 and 'does not wet' in 0, while guessing that metals alone are wetted gets 50. No nitride, silica or passivated face was among these. A search of twice the effort from another seed, on 25 random pairs of this sort, ended over 0.1 eV lower for 8 of 129 structures and as much higher for 1 (by at most 1.2 eV, or 11% of that one's binding against free atoms). It found 6 forms that the first hadn't, and missed 3. With a denser mesh (and a metal one layer thicker) or a wider sheet, the binding per atom of 12 clusters of four against free atoms moved by at most 0.09 eV (2%). Heaped less flat moved by at most 0.11 eV (10% of its mean size), but for one case whose new search missed the lowest heap, by 2.0 eV.", "doubts": ["Some of these results are doubtful; see the notes after them."], "energies_eV": {"binding per atom, against lone adatoms": {"r²SCAN+rVV10": 0.71, "PBEsol": 0.71, "rev-vdW-DF2": 0.78, "HSE06+D3(BJ)": 0.75}, "binding of the last atom, against a lone adatom": {"r²SCAN+rVV10": 1.42, "PBEsol": 1.43, "rev-vdW-DF2": 1.57, "HSE06+D3(BJ)": 1.5}, "binding per atom, against free atoms": {"r²SCAN+rVV10": 3.43, "PBEsol": 3.7, "rev-vdW-DF2": 3.53, "HSE06+D3(BJ)": 3.59}}, "agreement_on_the_sign": {"binding per atom, against lone adatoms": "all 3 methods agree"}, "forms_not_found": {"heaped": "The potentials' search gave no heaped structure, so DFT tried none."}, "structures_in_r²SCAN+rVV10": {"surface_cell_ang": [[10.87, 0.0], [0.0, 10.87]], "flat": {"shape": "a line", "raised_atoms": 0, "distances_between_neighbours_ang": [3.04], "each_atom's_nearest_in_the_slab_ang": ["Si 2.70, Si 2.72", "Si 2.70, Si 2.72"], "heights_over_the_clean_slab's_highest_atom_but_H_ang": [2.04, 2.04], "largest_move_of_a_slab_atom_but_H_ang": 0.44, "bader_charge_e": 0.17, "atoms'_Hirshfeld_moments_muB": [0.0, 0.0], "moment_of_the_cell_muB": 0.0, "highest_filled_and_lowest_empty_level_on_the_mesh_from_the_vacuum_eV": [-4.75, -4.0], "binding_within_the_cluster_lifted_off_and_frozen_eV": 1.84, "binding_of_that_frozen_cluster_to_the_slab_eV": 5.03, "distance_to_its_periodic_image_ang": 8.9, "atoms_from_its_middle_ang": ["Bi -1.06 -1.09 0.00", "Bi 1.06 1.09 0.00"], "nearest_slab_atoms_ang": ["Si 2.14 0.51 -2.41", "Si -2.14 -0.51 -2.41", "Si -0.49 -2.20 -2.42", "Si 0.49 2.20 -2.42"]}}, "states_in_HSE06+D3(BJ)": {"flat": {"moment_of_the_cell_muB": 0.0, "highest_filled_and_lowest_empty_level_on_the_mesh_from_the_vacuum_eV": [-4.93, -3.8]}, "clean slab": {"band_edges_from_the_vacuum_on_a_2x2_mesh_through_Gamma_eV": [-5.52, -4.79]}}, "lone_adatom": {"binding_against_the_free_atom_eV": {"r²SCAN+rVV10": 2.73, "PBEsol": 2.99, "rev-vdW-DF2": 2.75, "HSE06+D3(BJ)": 2.84}, "in_r²SCAN+rVV10": {"each_atom's_nearest_in_the_slab_ang": ["Si 2.66, Si 2.68"], "heights_over_the_clean_slab's_highest_atom_but_H_ang": [2.02], "largest_move_of_a_slab_atom_but_H_ang": 0.47, "bader_charge_e": 0.13, "atoms'_Hirshfeld_moments_muB": [0.8], "moment_of_the_cell_muB": 1.0, "highest_filled_and_lowest_empty_level_on_the_mesh_from_the_vacuum_eV": [-4.9, -4.37]}}, "free_atom's_unpaired_electrons": {"r²SCAN+rVV10": 3.0, "PBEsol": 3.0, "rev-vdW-DF2": 3.0, "HSE06+D3(BJ)": 3.0}, "clean_slab_in_r²SCAN+rVV10": {"band_edges_from_the_vacuum_on_a_2x2_mesh_through_Gamma_eV": [-5.36, -4.98]}, "notes_on_the_results": {"doubts": ["The program questioned the state or energy of the lone adatom in HSE06+D3(BJ) (dispersion_reference_change), the flat cluster in HSE06+D3(BJ) (dispersion_reference_change) and the clean slab in HSE06+D3(BJ) (dispersion_reference_change)."]}, "run_times": ["relaxations with a learned potential, and not DFT, 5 runs (73 to 74 atoms): 1 to 11 s each on one shared H100.", "search for a cluster's structures on the learned potential PET-MAD-S v1.6.0, 2 runs (73 to 74 atoms): 190 to 227 s each on 8 vCPUs (AMD EPYC, Intel Xeon).", "search for a cluster's structures on the learned potential PET-OMat-S v1.0.0, 2 runs (73 to 74 atoms): 61 to 208 s each on 8 vCPUs (Intel Xeon).", "r²SCAN+rVV10 points of a first look at a cluster, in the DFT code, 7 runs (73 to 74 atoms): 10 to 13 s each on one H100.", "r²SCAN+rVV10 points of a first look at a cluster (first steps chosen on PET-OMat-S v1.0.0, corrected to them), in the DFT code, 3 runs (73 to 74 atoms): 17 to 21 s each on one H100.", "r²SCAN+rVV10 points of a first look at a cluster (first steps chosen on PET-MAD-S v1.6.0, corrected to them), in the DFT code, 4 runs (73 to 74 atoms): 19 to 25 s each on one H100.", "r²SCAN+rVV10 points that relax a cluster, in the DFT code (74 atoms): 12 s on one H100.", "r²SCAN+rVV10 points that relax a cluster (first steps chosen on PET-OMat-S v1.0.0, corrected to them), in the DFT code, 2 runs (73 to 74 atoms): 17 to 22 s each on one H100.", "r²SCAN+rVV10 points that relax a cluster, with the search for lower states, in the DFT code, 2 runs (73 to 74 atoms): 17 to 25 s each on one H100.", "PBEsol points that relax a cluster, with the search for lower states, in the DFT code (74 atoms): 14 s on one H100.", "rev-vdW-DF2 points that relax a cluster, with the search for lower states, in the DFT code (74 atoms): 14 s on one H100.", "HSE06+D3(BJ) single point of a cluster on its slab, with the search for lower states, in the DFT code, 2 runs (73 to 74 atoms): 26 s each on one H100.", "r²SCAN+rVV10 single points of a cluster lifted off its slab, with the search for lower states, in the DFT code (2 atoms): 10 s on one H100.", "r²SCAN+rVV10 relaxation of a clean slab (72 atoms): 71 s on 16 vCPUs (AMD EPYC).", "test of whether clusters break a slab's bonds, on the learned potential PET-MAD-S v1.6.0 (76 atoms): 86 s on 4 vCPUs (Intel Xeon).", "test of whether clusters break a slab's bonds, on the learned potential PET-OMat-S v1.0.0 (76 atoms): 67 s on 4 vCPUs (Intel Xeon).", "drawing of a cluster's random starts, 14 runs (73 to 78 atoms): 2 to 4 s each on 4 vCPUs (AMD EPYC, Intel Xeon).", "r²SCAN+rVV10 points that relax a cluster (first steps chosen on PET-MAD-S v1.6.0, corrected to them), in the DFT code, 2 runs (73 atoms): 21 to 31 s each on one H100.", "r²SCAN+rVV10 points that relax a cluster, with the search for lower states (first steps chosen on PET-MAD-S v1.6.0, corrected to them), in the DFT code (73 atoms): 67 s on one H100.", "PBEsol relaxation of a clean slab, 2 runs (72 atoms): 16 to 53 s each on 16 vCPUs (AMD EPYC).", "PBEsol points that relax a cluster, with the search for lower states (first steps chosen on PET-MAD-S v1.6.0, corrected to them), in the DFT code (73 atoms): 29 s on one H100.", "rev-vdW-DF2 relaxation of a clean slab, 2 runs (72 atoms): 32 to 65 s each on 16 vCPUs (AMD EPYC).", "rev-vdW-DF2 points that relax a cluster, with the search for lower states (first steps chosen on PET-MAD-S v1.6.0, corrected to them), in the DFT code (73 atoms): 25 s on one H100.", "r²SCAN+rVV10 single point of a clean slab, with the search for lower states, in the DFT code (72 atoms): 67 s on 16 vCPUs (AMD EPYC).", "r²SCAN+rVV10 states of a free atom in the DFT code (1 atoms): 66 s on 8 vCPUs (AMD EPYC).", "r²SCAN+rVV10 single point of a clean slab, for its band edges, in the DFT code (72 atoms): 10 s on one H200.", "PBEsol single point of a clean slab, with the search for lower states, in the DFT code (72 atoms): 50 s on 16 vCPUs (AMD EPYC).", "PBEsol states of a free atom in the DFT code (1 atoms): 16 s on 8 vCPUs (AMD EPYC).", "rev-vdW-DF2 single point of a clean slab, with the search for lower states, in the DFT code (72 atoms): 58 s on 16 vCPUs (AMD EPYC).", "rev-vdW-DF2 states of a free atom in the DFT code (1 atoms): 38 s on 8 vCPUs (AMD EPYC).", "HSE06+D3(BJ) single point of a clean slab, with the search for lower states, in the DFT code (72 atoms): 29 s on one H100.", "HSE06+D3(BJ) states of a free atom in the DFT code (1 atoms): 33 s on 8 vCPUs (AMD EPYC).", "HSE06+D3(BJ) single point of a clean slab, for its band edges, in the DFT code (72 atoms): 12 s on one H200."]}